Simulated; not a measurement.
{"series": "Wet etching by OH⁻, with 3 further water molecules: SiF₃ bound to a bridging C", "what_changes": "the group that leaves", "about": "These values are gathered from the members' own records, and the series may have further members that aren't given here. A pair of members is compared in the methods that have both. The methods disagree on it if two put it in opposite orders, each by more than any stated margin, and it's otherwise too close to tell if one is within that margin. Signs are counted likewise. A percentage is null where the mean size is within the margin. Agreement between methods doesn't show that they're right.", "quantities": [{"quantity": "the free-energy barrier at 25 °C, in kJ/mol, as the largest rise from the separate reactants, their complex or an intermediate", "methods_and_checks": ["Each cluster is a free molecule, whose name gives the bond that breaks after a dash, or as atoms 1 and 2 of its SMILES, and one step's rate isn't a film's etch rate. The functionals' values are def2-TZVPD single points by PySCF 2.15.1, in SMD water unless another continuum is named, on B3LYP-D4's structures, which a learned potential proposed, and with B3LYP-D4's vibrations. Any CCSD(T) is Psi4 1.11's DLPNO, with MP2's correction to the basis limit and ωB97M-V's solvation. The separate reactants are the cluster alone, and the etchant with its waters, each at 1 mol/L but for water, which is pure. Every method's barrier is along the path whose top is the lowest found by ωB97M-V, though it may start from a minimum beside that path, and every method's highest free energy is on that same path, which needn't be the lowest by the other methods. These calculations missed their check against measurements. ωB97M-V's barriers are 13 kJ/mol (17%) off on average for molecules in water, and order 49 of 53 clearly different pairs rightly, but its differences are about as far off as the measured ones are large. Against films' etch rates it's 27 kJ/mol (30%) off for Si, Ge and their compounds, and 44 (54%) too low for metals' oxides. It orders only 24 of 35 clear pairs of films rightly, and wrongly makes nitride faster than silica in dilute HF, and Ge slower than Si in H₂O₂.", "Water's own path also runs in such a bath, so a barrier above water's doesn't mean that this etchant slows the step."], "members": [{"member": "SiF₃–CH₃", "note": "Associative.", "ωB97M-V": 140.0, "PBE0-D3(BJ)": 135.2, "r²SCAN-D4": 125.2, "LC-ωPBE-D3(BJ)": 138.6, "CCSD(T)": 148.3, "ωB97M-V in C-PCM": 135.6}, {"member": "SiF₃–CH₂CH₂SiH₃", "note": "Associative.", "ωB97M-V": 142.3, "PBE0-D3(BJ)": 138.0, "r²SCAN-D4": 125.0, "LC-ωPBE-D3(BJ)": 143.1, "CCSD(T)": 150.4, "ωB97M-V in C-PCM": 139.5}, {"member": "SiF₃–CH₂SiH₃", "note": "Associative.", "ωB97M-V": 137.6, "PBE0-D3(BJ)": 133.3, "r²SCAN-D4": 121.4, "LC-ωPBE-D3(BJ)": 139.6, "CCSD(T)": 145.6, "ωB97M-V in C-PCM": 132.9}, {"member": "SiF₃–CH₂Si(OH)₃", "note": "Associative.", "ωB97M-V": 140.9, "PBE0-D3(BJ)": 137.3, "r²SCAN-D4": 127.4, "LC-ωPBE-D3(BJ)": 139.2, "ωB97M-V in C-PCM": 145.1}, {"member": "SiF₃–CH(SiH₃)₂", "note": "Associative.", "ωB97M-V": 125.8, "PBE0-D3(BJ)": 121.3, "r²SCAN-D4": 112.9, "LC-ωPBE-D3(BJ)": 137.9, "CCSD(T)": 125.0, "ωB97M-V in C-PCM": 119.4}], "agreement": {"margin": 4.0, "all methods": {"on_each_member's_sign": {"agree": 5, "disagree": 0}, "on_each_pair's_order": {"agree": 1, "disagree": 0, "too_close_to_tell": 9}}, "PBE0-D3(BJ) against ωB97M-V": {"on_each_member's_sign": {"agree": 5, "disagree": 0}, "on_each_pair's_order": {"agree": 5, "disagree": 0, "too_close_to_tell": 5}, "mean_difference": -4.3, "mean_absolute_difference_as_percent_of_the_mean_size": 3.1, "mean_absolute_difference_in_changes_between_members_as_percent_of_their_mean_size": 7.2}, "r²SCAN-D4 against ωB97M-V": {"on_each_member's_sign": {"agree": 5, "disagree": 0}, "on_each_pair's_order": {"agree": 4, "disagree": 0, "too_close_to_tell": 6}, "mean_difference": -14.9, "mean_absolute_difference_as_percent_of_the_mean_size": 10.9, "mean_absolute_difference_in_changes_between_members_as_percent_of_their_mean_size": 31.7}, "LC-ωPBE-D3(BJ) against ωB97M-V": {"on_each_member's_sign": {"agree": 5, "disagree": 0}, "on_each_pair's_order": {"agree": 1, "disagree": 0, "too_close_to_tell": 9}, "mean_difference": 2.36, "mean_absolute_difference_as_percent_of_the_mean_size": 2.6, "mean_absolute_difference_in_changes_between_members_as_percent_of_their_mean_size": 85.4}, "ωB97M-V in C-PCM against ωB97M-V": {"on_each_member's_sign": {"agree": 5, "disagree": 0}, "on_each_pair's_order": {"agree": 5, "disagree": 0, "too_close_to_tell": 5}, "mean_difference": -2.82, "mean_absolute_difference_as_percent_of_the_mean_size": 3.3, "mean_absolute_difference_in_changes_between_members_as_percent_of_their_mean_size": 63.6}, "CCSD(T) against ωB97M-V": {"on_each_member's_sign": {"agree": 4, "disagree": 0}, "on_each_pair's_order": {"agree": 4, "disagree": 0, "too_close_to_tell": 2}, "mean_difference": 5.9, "mean_absolute_difference_as_percent_of_the_mean_size": 4.6, "mean_absolute_difference_in_changes_between_members_as_percent_of_their_mean_size": 52.8}}}, {"quantity": "the path's highest free energy above the separate reactants at 25 °C, in kJ/mol", "methods_and_checks": ["Each cluster is a free molecule, whose name gives the bond that breaks after a dash, or as atoms 1 and 2 of its SMILES, and one step's rate isn't a film's etch rate. The functionals' values are def2-TZVPD single points by PySCF 2.15.1, in SMD water unless another continuum is named, on B3LYP-D4's structures, which a learned potential proposed, and with B3LYP-D4's vibrations. Any CCSD(T) is Psi4 1.11's DLPNO, with MP2's correction to the basis limit and ωB97M-V's solvation. The separate reactants are the cluster alone, and the etchant with its waters, each at 1 mol/L but for water, which is pure. Every method's barrier is along the path whose top is the lowest found by ωB97M-V, though it may start from a minimum beside that path, and every method's highest free energy is on that same path, which needn't be the lowest by the other methods. These calculations missed their check against measurements. ωB97M-V's barriers are 13 kJ/mol (17%) off on average for molecules in water, and order 49 of 53 clearly different pairs rightly, but its differences are about as far off as the measured ones are large. Against films' etch rates it's 27 kJ/mol (30%) off for Si, Ge and their compounds, and 44 (54%) too low for metals' oxides. It orders only 24 of 35 clear pairs of films rightly, and wrongly makes nitride faster than silica in dilute HF, and Ge slower than Si in H₂O₂.", "Water's own path also runs in such a bath, so a barrier above water's doesn't mean that this etchant slows the step."], "members": [{"member": "SiF₃–CH₃", "ωB97M-V": 93.1, "PBE0-D3(BJ)": 98.5, "r²SCAN-D4": 83.7, "LC-ωPBE-D3(BJ)": 97.7, "CCSD(T)": 105.2, "ωB97M-V in C-PCM": 86.2}, {"member": "SiF₃–CH₂CH₂SiH₃", "ωB97M-V": 90.2, "PBE0-D3(BJ)": 96.0, "r²SCAN-D4": 79.3, "LC-ωPBE-D3(BJ)": 95.7, "CCSD(T)": 103.0, "ωB97M-V in C-PCM": 83.4}, {"member": "SiF₃–CH₂SiH₃", "ωB97M-V": 80.3, "PBE0-D3(BJ)": 85.0, "r²SCAN-D4": 70.3, "LC-ωPBE-D3(BJ)": 86.4, "CCSD(T)": 93.0, "ωB97M-V in C-PCM": 72.3}, {"member": "SiF₃–CH₂Si(OH)₃", "ωB97M-V": 74.6, "PBE0-D3(BJ)": 77.1, "r²SCAN-D4": 62.9, "LC-ωPBE-D3(BJ)": 77.9, "ωB97M-V in C-PCM": 71.0}, {"member": "SiF₃–CH(SiH₃)₂", "ωB97M-V": 60.4, "PBE0-D3(BJ)": 66.5, "r²SCAN-D4": 53.9, "LC-ωPBE-D3(BJ)": 76.5, "CCSD(T)": 66.4, "ωB97M-V in C-PCM": 51.3}], "agreement": {"margin": 4.0, "all methods": {"on_each_member's_sign": {"agree": 5, "disagree": 0}, "on_each_pair's_order": {"agree": 7, "disagree": 0, "too_close_to_tell": 3}}, "PBE0-D3(BJ) against ωB97M-V": {"on_each_member's_sign": {"agree": 5, "disagree": 0}, "on_each_pair's_order": {"agree": 9, "disagree": 0, "too_close_to_tell": 1}, "mean_difference": 4.9, "mean_absolute_difference_as_percent_of_the_mean_size": 6.1, "mean_absolute_difference_in_changes_between_members_as_percent_of_their_mean_size": 10.2}, "r²SCAN-D4 against ωB97M-V": {"on_each_member's_sign": {"agree": 5, "disagree": 0}, "on_each_pair's_order": {"agree": 9, "disagree": 0, "too_close_to_tell": 1}, "mean_difference": -9.7, "mean_absolute_difference_as_percent_of_the_mean_size": 12.2, "mean_absolute_difference_in_changes_between_members_as_percent_of_their_mean_size": 14.7}, "LC-ωPBE-D3(BJ) against ωB97M-V": {"on_each_member's_sign": {"agree": 5, "disagree": 0}, "on_each_pair's_order": {"agree": 8, "disagree": 0, "too_close_to_tell": 2}, "mean_difference": 7.12, "mean_absolute_difference_as_percent_of_the_mean_size": 8.9, "mean_absolute_difference_in_changes_between_members_as_percent_of_their_mean_size": 33.5}, "ωB97M-V in C-PCM against ωB97M-V": {"on_each_member's_sign": {"agree": 5, "disagree": 0}, "on_each_pair's_order": {"agree": 8, "disagree": 0, "too_close_to_tell": 2}, "mean_difference": -6.88, "mean_absolute_difference_as_percent_of_the_mean_size": 8.6, "mean_absolute_difference_in_changes_between_members_as_percent_of_their_mean_size": 15.1}, "CCSD(T) against ωB97M-V": {"on_each_member's_sign": {"agree": 4, "disagree": 0}, "on_each_pair's_order": {"agree": 5, "disagree": 0, "too_close_to_tell": 1}, "mean_difference": 10.9, "mean_absolute_difference_as_percent_of_the_mean_size": 13.5, "mean_absolute_difference_in_changes_between_members_as_percent_of_their_mean_size": 19.4}}}]}